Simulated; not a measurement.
{"formula": "Ru2PdAl3", "space_group": "Cmmm", "property": "plasma frequency and Fermi velocity", "method": {"name": "r²SCAN", "program": "The DFT code and BoltzTraP2 26.3.1", "known_error": "In our tests on 28 metals, its plasma frequencies missed the measured ones by 13% in the median and were mostly too high, most of all in the magnets Fe and FeSn, at 1.7 and 2.6 times the measured."}, "notes": ["BoltzTraP2 interpolated the bands from 399 irreducible k-points. The sums over the Fermi surface are at 300 K, without spin–orbit coupling. The plasma frequency is Drude's, unscreened. All electrons are taken to have one mean free path λ, which isn't calculated. Correlations that make electrons heavier are left out."], "caution": "The crystal's structure or ground state is in some doubt; see the notes after the results.", "structure": {"cell": {"a": 4.188, "b": 12.631, "c": 3.048}, "sites": [["Ru", "4i", 0, 0.3383, 0], ["Pd", "2a", 0, 0, 0], ["Al", "2c", 0.5, 0, 0.5], ["Al", "4j", 0, 0.1742, 0.5]], "relaxed_in": "r²SCAN", "starting_structure": "a guess, made by putting other elements into another crystal's structure, and relaxing or resizing it with learned potentials"}, "values": {"plasma_frequency_eV": 4.87, "rms_fermi_velocity_1e5_m_per_s": 7.91, "resistivity_times_mean_free_path_1e-16_ohm_m2": 16.8, "lowest_plasma_frequency_eV": 4.1, "highest_plasma_frequency_eV": 5.52, "resistivity_times_mean_free_path_along_best_axis_1e-16_ohm_m2": 13.4, "resistivity_times_mean_free_path_along_worst_axis_1e-16_ohm_m2": 22.6}, "ground_state": {"method": "r²SCAN", "program": "dft", "energy_above_hull_meV_per_atom": 0, "magnetic_order": "none"}, "notes_on_the_results": {"notes": ["The plasma frequency is 5.52 eV along a, 4.88 along b and 4.10 along c, with a root mean square of 4.87. On their own k-mesh, these sums have 0.19 states per eV and atom at the Fermi level.", "The resistivity times λ is 13.4 × 10⁻¹⁶ Ω m² along a, 16.8 along b and 22.6 along c, with a harmonic mean of 16.8.", "The remaining notes are on the crystal's structure and ground state.", "Learned potentials relaxed some other structures of this formula and put them higher, and DFT didn't calculate them, so one may still be lower."]}, "run_times": {"this_property": ["r²SCAN single point with band energies, 2 runs (6 atoms, 560 k-points): 11 s (bands at 320 k-points) and 14 s (bands at 161 k-points) on 4 vCPUs (AMD EPYC).", "r²SCAN single point with band energies (6 atoms, 560 k-points, bands at 399 k-points): 6 s on 16 vCPUs (AMD EPYC).", "BoltzTraP2, band interpolation and Boltzmann transport, 2 runs (6 atoms, 5 bands): 9 s (399 irreducible k-points) and 12 s (161 irreducible k-points) on 4 vCPUs (AMD EPYC).", "Together these used 4.7 vCPU-minutes."]}}